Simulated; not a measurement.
{"material": "P6₃mc InN(10-10) on Cmc2₁ Si₂N₂O(100)", "family": "junctions of semiconductors and insulators", "design": {"substrate": "Si2N2O", "film": "InN", "fit": 1}, "method": "One abrupt interface between two stoichiometric slabs in vacuum, at 0 K, with the film strained to the substrate. Indices are on the axes of each space group's standard setting. Each crystal was relaxed beforehand in r²SCAN+rVV10 in VASP. The learned potential PET-MAD ranked its faces and endings, and with D3 chose the arrangement, and but for magnetic metals and some other magnets set the film's thinning and inner displacements and each slab's far face, which DFT holds as they are. r²SCAN+rVV10 in our DFT code (PAW, 480 eV, dipole correction) relaxed up to 6 Å on each side of the interface, and the same atoms of each slab alone, for up to three pairs of endings. The values are those of the pair with the highest work of separation less the cost of its two cuts, which is the potential's less what the bare slabs gain in DFT. That pair's bare substrate is then looked up in a table, made once beforehand, of the slabs that this library's calculations relaxed for the same cut of that face. The lowest in the same cell and on the same k-mesh is taken, unless one on another mesh, or in a smaller cell that tiles this one, is clearly lower. Any with more paired anions is passed over. The table's slab is run as it stands, in this cell and on this k-mesh, and here it's 0.39 J/m² lower than the search's own. So the work of separation, the substrate's bare levels and the dipole are that slab's. The bare film is the search's own, and may not be its lowest. The field that carries the joined cell's band edges to the interface is still fitted with the search's own slab. Band edges are those of the unstrained bulk crystals in HSE06, plus any spin–orbit shift, lined up by the atoms' potentials in each slab's middle, and followed to the interface along any field there. The spin–orbit shifts of InN are HSE06's own, on that build. They're how far the whole zone's edges move, against the mean potential, when the coupling is turned on.", "check_against_measurements": {"summary": "The valence offsets were compared with published measurements on 103 pairs, whatever face was measured, and the conduction offsets on 40, many of them derived from measured gaps. They were 0.91 and 0.93 eV off (root mean square). Half of the valence offsets were within 0.38 eV, but 19 missed by over 1 eV, and the worst by 3.9 eV. Sorted afterwards, those with a face that is said to be made neutral by a partly filled plane, or with a warning of a field, did no better than predicting no change, and those with a gap of over 6 eV were about 1.2 eV off. The work and the dipole are unchecked. About a fifth of the library was added after this comparison: most of its magnets, ordered alloys and semimetals, every crystal of over 24 atoms, and those with Pr, Nd or a noble gas.", "properties": {"valence offset": {"bar": "missed, with a mean error in a change of 0.92 eV, against a bar of 0.35 and 1.76 for predicting no change", "least_change_taken_as_resolved": "0.95 eV"}, "conduction offset": {"bar": "missed, with a mean error in a change of 0.70 eV, against a bar of 0.35 and 1.42 for predicting no change", "least_change_taken_as_resolved": "0.95 eV"}}}, "warnings": ["Nothing tests how far the two crystals would react in time, or whether this interface could be grown. Other faces, endings or oxygen contents can give very different values."], "caution": "Some of these results are doubtful; see the notes after them.", "substrate": {"formula": "Si2N2O", "space_group": "Cmc2_1", "lattice_lengths_A": [8.874, 5.489, 4.849], "face": "(100)", "cells_in_the_ending": 1, "outer_planes_before_relaxing": "O, Si₂ at 1.6 Å, N₂ at 1.9 Å, N₂ at 2.5 Å (the cut goes through a plane of O₂, and leaves it partly filled, with O)", "on_the_relaxed_bare_face": "each element's outermost atom lies at a depth of 0.0 Å for O, 1.2 Å for Si and 1.4 Å for N", "hse06_gap_eV": 6.65, "r2scan_rvv10_gap_without_spin_orbit_coupling_eV": 5.54, "spin_orbit_coupling_included": false, "bare_ionisation_energy_eV": 8.06, "bare_electron_affinity_eV": 1.41}, "film": {"formula": "InN", "space_group": "P6_3mc", "lattice_lengths_A": [3.54, 3.54, 5.723], "face": "(10-10)", "cells_in_the_ending": 1, "outer_planes_before_relaxing": "InN, InN at 1.0 Å", "on_the_relaxed_bare_face": "each element's outermost atom lies at a depth of 0.0 Å for N and 0.2 Å for In", "note": "The lattice lengths are the unstrained crystal's, and the bare levels the strained film's.", "hse06_gap_eV": 0.68, "r2scan_rvv10_gap_without_spin_orbit_coupling_eV": 0.04, "spin_orbit_coupling_included": true, "bare_ionisation_energy_eV": 5.8, "bare_electron_affinity_eV": 5.12}, "fit": "4 cells of InN(10-10) on 3 of Si₂N₂O(100), with [0001] along [010], in 79.9 Å² and 278 atoms; the film is strained by +2.7% and −4.1% in the plane and +0.5% along its normal", "values": {"valence_offset_eV": 1.48, "conduction_offset_eV": -4.49, "work_of_separation_J_per_m2": 2.38, "shortest_distance_across_A": 1.7, "interface_dipole_eV": -0.79, "alignment": "straddling (type I), with the lower conduction edge in InN and the higher valence edge in InN"}, "standard_errors": {}, "definitions": {"valence_offset_eV": "The film's valence edge less the substrate's.", "conduction_offset_eV": "The film's conduction edge less the substrate's.", "work_of_separation_J_per_m2": "The energy to part the interface into two relaxed slabs, with the film still strained.", "shortest_distance_across_A": "The shortest distance between an atom of the substrate and one of the film.", "interface_dipole_eV": "How far joining raises the film's levels against the substrate's, from where a common vacuum level puts them."}, "search": ["the learned potential PET-MAD, with D3's dispersion, relaxed 32 placings, and has a work of separation of 2.70 J/m² for this one, against its own bare slabs", "Si₂N₂O ends, before relaxing and in one cell of its face, in O, Si₂ at 1.6 Å, N₂ at 1.9 Å, N₂ at 2.5 Å (the cut goes through a plane of O₂, and leaves it partly filled, with O)", "InN ends, before relaxing and in one cell of its face, in InN, InN at 1.0 Å"], "other_endings": [], "bonding": "shortest distance across 1.70 Å (N–Si, the film's atom first); contacts within 1.17 times their covalent radii and 0.7 Å of both atoms' shortest: N–Si 3.8 per nm² at 1.70–1.80 Å, In–O 6.3 per nm² at 2.00–2.21 Å", "structure": {"cell_A": [[0.0, 5.489, 0.0], [-14.547, 0.0, 0.0], [0.0, 0.0, 60.48]], "symbols": "O Si Si N N N N Si Si O O Si Si N N N N Si Si O O Si Si N N N N Si Si O O Si Si N N N N Si Si O O Si Si N N N N Si Si O O Si Si N N N N Si Si O O Si Si N N N N Si Si O O Si Si N N N N Si Si O O Si Si N N N N Si Si O O Si Si N N N N Si Si O O Si Si N N N N Si Si O O Si Si N N N N Si Si O O Si Si N N N N Si Si O O Si Si N N N N Si Si O O Si Si N N N N Si Si O In N In N In N In N In N In N In N In N In N In N In N In N In N In N In N In N In N In N In N In N In N In N In N In N In N In N In N In N In N In N In N In N In N In N In N In N In N In N In N In N In N In N In N In N In N In N In N In N In N In N In N In N In N In N In N In N In N In N In N In N In N In N In N In N", "substrate_atoms": 150, "positions_from_the_learned_potential_A": [[-9.36, 1.61, 7.41], [-4.79, 1.88, 8.88], [-7.3, 3.49, 9.44], [-6.48, 2.06, 9.46], [-8.94, 3.45, 9.48], [-8.95, 0.74, 10.07], [-6.49, 4.84, 9.97], [-7.29, 0.85, 10.37], [-4.82, 4.72, 10.38], [-9.47, 4.32, 11.95], [-6.99, 1.15, 11.95], [-4.85, 4.66, 13.52], [-7.27, 0.83, 13.52], [-6.52, 4.81, 13.88], [-8.95, 0.68, 13.88], [-8.95, 3.43, 14.46], [-6.52, 2.06, 14.46], [-7.27, 3.57, 14.82], [-4.85, 1.91, 14.82], [-9.44, 1.57, 16.39], [-7.02, 3.92, 16.39], [-4.85, 1.91, 17.95], [-7.27, 3.57, 17.95], [-6.52, 2.06, 18.32], [-8.95, 3.43, 18.32], [-8.95, 0.68, 18.89], [-6.52, 4.81, 18.89], [-7.27, 0.83, 19.25], [-4.85, 4.66, 19.25], [-9.44, 4.32, 20.82], [-7.02, 1.17, 20.82], [-4.85, 4.66, 22.39], [-7.27, 0.83, 22.39], [-6.52, 4.81, 22.75], [-8.95, 0.68, 22.75], [-8.95, 3.43, 23.33], [-6.52, 2.06, 23.33], [-7.27, 3.57, 23.69], [-4.85, 1.91, 23.69], [-9.4, 1.64, 25.26], [-7.12, 3.94, 25.25], [-4.78, 1.86, 26.85], [-7.26, 3.51, 26.8], [-6.49, 2.0, 27.01], [-8.89, 3.34, 27.37], [-8.9, 0.62, 27.69], [-6.5, 4.74, 27.66], [-7.21, 0.77, 27.95], [-4.9, 4.62, 28.3], [-6.86, 1.19, 29.46], [-4.51, 1.61, 7.41], [-14.49, 1.88, 8.88], [-2.45, 3.49, 9.44], [-1.63, 2.06, 9.46], [-4.09, 3.45, 9.48], [-4.1, 0.74, 10.07], [-1.65, 4.84, 9.97], [-2.44, 0.85, 10.37], [-14.52, 4.72, 10.38], [-4.63, 4.32, 11.95], [-2.14, 1.15, 11.95], [-0.0, 4.66, 13.52], [-2.43, 0.83, 13.52], [-1.68, 4.81, 13.88], [-4.1, 0.68, 13.88], [-4.1, 3.43, 14.46], [-1.68, 2.06, 14.46], [-2.43, 3.57, 14.82], [-0.0, 1.91, 14.82], [-4.59, 1.57, 16.39], [-2.17, 3.92, 16.39], [-0.0, 1.91, 17.95], [-2.43, 3.57, 17.95], [-1.68, 2.06, 18.32], [-4.1, 3.43, 18.32], [-4.1, 0.68, 18.89], [-1.68, 4.81, 18.89], [-2.43, 0.83, 19.25], [-0.0, 4.66, 19.25], [-4.59, 4.32, 20.82], [-2.17, 1.17, 20.82], [-0.0, 4.66, 22.39], [-2.43, 0.83, 22.39], [-1.68, 4.81, 22.75], [-4.1, 0.68, 22.75], [-4.1, 3.43, 23.33], [-1.68, 2.06, 23.33], [-2.43, 3.57, 23.69], [-0.0, 1.91, 23.69], [-4.49, 1.62, 25.26], [-2.26, 3.86, 25.29], [-14.53, 1.81, 26.8], [-2.41, 3.47, 26.87], [-1.66, 1.93, 27.12], [-4.06, 3.34, 27.41], [-4.07, 0.59, 27.8], [-1.59, 4.65, 27.78], [-2.36, 0.67, 28.09], [-14.45, 4.52, 28.23], [-2.0, 0.9, 29.63], [-14.21, 1.61, 7.41], [-9.64, 1.88, 8.88], [-12.15, 3.49, 9.44], [-11.33, 2.06, 9.46], [-13.79, 3.45, 9.48], [-13.8, 0.74, 10.07], [-11.34, 4.84, 9.97], [-12.14, 0.85, 10.37], [-9.67, 4.72, 10.38], [-14.32, 4.32, 11.95], [-11.84, 1.15, 11.95], [-9.7, 4.66, 13.52], [-12.12, 0.83, 13.52], [-11.37, 4.81, 13.88], [-13.8, 0.68, 13.88], [-13.8, 3.43, 14.46], [-11.37, 2.06, 14.46], [-12.12, 3.57, 14.82], [-9.7, 1.91, 14.82], [-14.29, 1.57, 16.39], [-11.87, 3.92, 16.39], [-9.7, 1.91, 17.95], [-12.12, 3.57, 17.95], [-11.37, 2.06, 18.32], [-13.8, 3.43, 18.32], [-13.8, 0.68, 18.89], [-11.37, 4.81, 18.89], [-12.12, 0.83, 19.25], [-9.7, 4.66, 19.25], [-14.29, 4.32, 20.82], [-11.87, 1.17, 20.82], [-9.7, 4.66, 22.39], [-12.12, 0.83, 22.39], [-11.37, 4.81, 22.75], [-13.8, 0.68, 22.75], [-13.8, 3.43, 23.33], [-11.37, 2.06, 23.33], [-12.12, 3.57, 23.69], [-9.7, 1.91, 23.69], [-14.26, 1.54, 25.23], [-11.85, 3.87, 25.27], [-9.67, 1.88, 26.84], [-12.09, 3.46, 26.83], [-11.34, 1.94, 27.16], [-13.74, 3.29, 27.21], [-13.77, 0.54, 27.66], [-11.29, 4.66, 27.8], [-12.12, 0.67, 28.05], [-9.62, 4.66, 28.26], [-11.97, 0.96, 29.63], [-5.65, 0.13, 52.81], [-5.65, 2.16, 53.07], [-3.83, 2.71, 52.14], [-3.83, 4.85, 52.06], [-7.46, 5.48, 49.95], [-7.46, 2.14, 50.0], [-5.64, 2.71, 49.0], [-5.65, 4.87, 49.0], [-5.64, 5.47, 46.92], [-5.64, 2.13, 46.92], [-3.83, 2.72, 45.91], [-3.83, 4.87, 45.92], [-7.46, 5.47, 43.84], [-7.46, 2.13, 43.84], [-5.64, 2.72, 42.83], [-5.64, 4.87, 42.84], [-5.64, 5.47, 40.76], [-5.64, 2.13, 40.76], [-3.83, 2.72, 39.75], [-3.83, 4.87, 39.76], [-7.46, 5.47, 37.68], [-7.46, 2.13, 37.68], [-5.64, 2.72, 36.67], [-5.64, 4.87, 36.68], [-5.71, 5.47, 34.61], [-5.67, 2.11, 34.64], [-3.81, 2.68, 33.64], [-3.96, 4.8, 33.71], [-7.36, 5.45, 31.22], [-7.48, 2.11, 31.72], [-5.64, 2.52, 30.63], [-5.19, 4.48, 30.03], [-9.28, 0.13, 52.81], [-9.28, 2.16, 53.07], [-7.46, 2.71, 52.14], [-7.46, 4.85, 52.06], [-11.1, 5.48, 49.95], [-11.1, 2.14, 50.0], [-9.28, 2.71, 49.0], [-9.28, 4.87, 49.0], [-9.28, 5.47, 46.92], [-9.28, 2.13, 46.92], [-7.46, 2.72, 45.91], [-7.46, 4.87, 45.92], [-11.1, 5.47, 43.84], [-11.1, 2.13, 43.84], [-9.28, 2.72, 42.83], [-9.28, 4.87, 42.84], [-9.28, 5.47, 40.76], [-9.28, 2.13, 40.76], [-7.46, 2.72, 39.75], [-7.46, 4.87, 39.76], [-11.1, 5.47, 37.68], [-11.1, 2.13, 37.68], [-9.28, 2.72, 36.67], [-9.28, 4.87, 36.68], [-9.26, 5.49, 34.56], [-9.29, 2.15, 34.62], [-7.44, 2.76, 33.72], [-7.49, 4.9, 33.36], [-10.97, 0.11, 31.37], [-11.07, 2.27, 31.65], [-9.23, 2.78, 30.85], [-9.34, 4.72, 30.04], [-12.92, 0.13, 52.81], [-12.92, 2.16, 53.07], [-11.1, 2.71, 52.14], [-11.1, 4.85, 52.06], [-0.19, 5.48, 49.95], [-0.19, 2.14, 50.0], [-12.92, 2.71, 49.0], [-12.92, 4.87, 49.0], [-12.92, 5.47, 46.92], [-12.92, 2.13, 46.92], [-11.1, 2.72, 45.91], [-11.1, 4.87, 45.92], [-0.19, 5.47, 43.84], [-0.19, 2.13, 43.84], [-12.92, 2.72, 42.83], [-12.92, 4.87, 42.84], [-12.92, 5.47, 40.76], [-12.92, 2.13, 40.76], [-11.1, 2.72, 39.75], [-11.1, 4.87, 39.76], [-0.19, 5.47, 37.68], [-0.19, 2.13, 37.68], [-12.92, 2.72, 36.67], [-12.92, 4.87, 36.68], [-12.87, 5.48, 34.61], [-12.87, 2.13, 34.63], [-11.11, 2.79, 33.7], [-11.06, 4.94, 33.42], [-0.27, 5.26, 31.52], [-0.04, 1.84, 31.69], [-12.97, 2.59, 30.58], [-13.97, 4.24, 29.82], [-2.01, 0.13, 52.81], [-2.01, 2.16, 53.07], [-0.19, 2.71, 52.14], [-0.19, 4.85, 52.06], [-3.83, 5.48, 49.95], [-3.83, 2.14, 50.0], [-2.01, 2.71, 49.0], [-2.01, 4.87, 49.0], [-2.01, 5.47, 46.92], [-2.01, 2.13, 46.92], [-0.19, 2.72, 45.91], [-0.19, 4.87, 45.92], [-3.83, 5.47, 43.84], [-3.83, 2.13, 43.84], [-2.01, 2.72, 42.83], [-2.01, 4.87, 42.84], [-2.01, 5.47, 40.76], [-2.01, 2.13, 40.76], [-0.19, 2.72, 39.75], [-0.19, 4.87, 39.76], [-3.83, 5.47, 37.68], [-3.83, 2.13, 37.68], [-2.01, 2.72, 36.67], [-2.01, 4.87, 36.68], [-2.01, 5.37, 34.54], [-2.01, 2.04, 34.62], [-0.2, 2.67, 33.66], [-0.07, 4.79, 33.68], [-3.81, 5.26, 31.56], [-3.96, 1.86, 31.65], [-1.96, 2.51, 30.82], [-2.05, 4.27, 31.73]], "relaxed_positions_A": [[-9.36, 1.61, 7.41], [-4.79, 1.88, 8.88], [-7.3, 3.49, 9.44], [-6.48, 2.06, 9.46], [-8.94, 3.45, 9.48], [-8.95, 0.74, 10.07], [-6.49, 4.84, 9.97], [-7.29, 0.85, 10.37], [-4.82, 4.72, 10.38], [-9.47, 4.32, 11.95], [-6.99, 1.15, 11.95], [-4.85, 4.66, 13.52], [-7.27, 0.83, 13.52], [-6.52, 4.81, 13.88], [-8.95, 0.68, 13.88], [-8.95, 3.43, 14.46], [-6.52, 2.06, 14.46], [-7.27, 3.57, 14.82], [-4.85, 1.91, 14.82], [-9.44, 1.57, 16.39], [-7.02, 3.92, 16.39], [-4.85, 1.91, 17.95], [-7.27, 3.57, 17.95], [-6.52, 2.06, 18.32], [-8.95, 3.43, 18.32], [-8.95, 0.68, 18.89], [-6.52, 4.81, 18.89], [-7.27, 0.83, 19.25], [-4.85, 4.66, 19.25], [-9.44, 4.32, 20.82], [-7.02, 1.17, 20.82], [-4.85, 4.66, 22.39], [-7.27, 0.83, 22.39], [-6.52, 4.81, 22.75], [-8.95, 0.68, 22.75], [-8.95, 3.43, 23.33], [-6.52, 2.06, 23.33], [-7.27, 3.57, 23.69], [-4.85, 1.91, 23.69], [-9.4, 1.63, 25.26], [-7.11, 3.96, 25.25], [-4.79, 1.86, 26.84], [-7.27, 3.52, 26.79], [-6.49, 2.0, 27.01], [-8.9, 3.35, 27.36], [-8.91, 0.63, 27.71], [-6.51, 4.75, 27.68], [-7.22, 0.78, 27.95], [-4.91, 4.62, 28.31], [-6.87, 1.21, 29.46], [-4.51, 1.61, 7.41], [-14.49, 1.88, 8.88], [-2.45, 3.49, 9.44], [-1.63, 2.06, 9.46], [-4.09, 3.45, 9.48], [-4.1, 0.74, 10.07], [-1.65, 4.84, 9.97], [-2.44, 0.85, 10.37], [-14.52, 4.72, 10.38], [-4.63, 4.32, 11.95], [-2.14, 1.15, 11.95], [-0.0, 4.66, 13.52], [-2.43, 0.83, 13.52], [-1.68, 4.81, 13.88], [-4.1, 0.68, 13.88], [-4.1, 3.43, 14.46], [-1.68, 2.06, 14.46], [-2.43, 3.57, 14.82], [-0.0, 1.91, 14.82], [-4.59, 1.57, 16.39], [-2.17, 3.92, 16.39], [-0.0, 1.91, 17.95], [-2.43, 3.57, 17.95], [-1.68, 2.06, 18.32], [-4.1, 3.43, 18.32], [-4.1, 0.68, 18.89], [-1.68, 4.81, 18.89], [-2.43, 0.83, 19.25], [-0.0, 4.66, 19.25], [-4.59, 4.32, 20.82], [-2.17, 1.17, 20.82], [-0.0, 4.66, 22.39], [-2.43, 0.83, 22.39], [-1.68, 4.81, 22.75], [-4.1, 0.68, 22.75], [-4.1, 3.43, 23.33], [-1.68, 2.06, 23.33], [-2.43, 3.57, 23.69], [-0.0, 1.91, 23.69], [-4.49, 1.61, 25.26], [-2.25, 3.88, 25.28], [-14.53, 1.81, 26.79], [-2.41, 3.48, 26.86], [-1.67, 1.93, 27.11], [-4.07, 3.34, 27.41], [-4.08, 0.59, 27.81], [-1.6, 4.65, 27.8], [-2.36, 0.68, 28.09], [-14.46, 4.52, 28.23], [-1.99, 0.92, 29.63], [-14.21, 1.61, 7.41], [-9.64, 1.88, 8.88], [-12.15, 3.49, 9.44], [-11.33, 2.06, 9.46], [-13.79, 3.45, 9.48], [-13.8, 0.74, 10.07], [-11.34, 4.84, 9.97], [-12.14, 0.85, 10.37], [-9.67, 4.72, 10.38], [-14.32, 4.32, 11.95], [-11.84, 1.15, 11.95], [-9.7, 4.66, 13.52], [-12.12, 0.83, 13.52], [-11.37, 4.81, 13.88], [-13.8, 0.68, 13.88], [-13.8, 3.43, 14.46], [-11.37, 2.06, 14.46], [-12.12, 3.57, 14.82], [-9.7, 1.91, 14.82], [-14.29, 1.57, 16.39], [-11.87, 3.92, 16.39], [-9.7, 1.91, 17.95], [-12.12, 3.57, 17.95], [-11.37, 2.06, 18.32], [-13.8, 3.43, 18.32], [-13.8, 0.68, 18.89], [-11.37, 4.81, 18.89], [-12.12, 0.83, 19.25], [-9.7, 4.66, 19.25], [-14.29, 4.32, 20.82], [-11.87, 1.17, 20.82], [-9.7, 4.66, 22.39], [-12.12, 0.83, 22.39], [-11.37, 4.81, 22.75], [-13.8, 0.68, 22.75], [-13.8, 3.43, 23.33], [-11.37, 2.06, 23.33], [-12.12, 3.57, 23.69], [-9.7, 1.91, 23.69], [-14.25, 1.53, 25.23], [-11.85, 3.88, 25.27], [-9.68, 1.88, 26.84], [-12.09, 3.47, 26.82], [-11.35, 1.94, 27.17], [-13.75, 3.3, 27.2], [-13.78, 0.55, 27.68], [-11.3, 4.67, 27.8], [-12.13, 0.67, 28.06], [-9.63, 4.66, 28.27], [-11.98, 0.95, 29.64], [-5.64, 0.13, 52.83], [-5.64, 2.16, 53.08], [-3.82, 2.71, 52.15], [-3.82, 4.85, 52.08], [-7.46, 5.48, 49.96], [-7.46, 2.14, 50.01], [-5.64, 2.71, 49.02], [-5.64, 4.87, 49.01], [-5.64, 5.47, 46.94], [-5.64, 2.13, 46.93], [-3.82, 2.72, 45.93], [-3.82, 4.87, 45.93], [-7.46, 5.47, 43.86], [-7.46, 2.13, 43.85], [-5.64, 2.72, 42.85], [-5.64, 4.87, 42.85], [-5.64, 5.47, 40.78], [-5.64, 2.13, 40.77], [-3.82, 2.72, 39.77], [-3.82, 4.87, 39.77], [-7.46, 5.47, 37.7], [-7.46, 2.13, 37.69], [-5.64, 2.72, 36.69], [-5.64, 4.87, 36.69], [-5.71, 5.47, 34.62], [-5.66, 2.12, 34.66], [-3.81, 2.68, 33.64], [-3.96, 4.81, 33.73], [-7.35, 5.43, 31.21], [-7.47, 2.09, 31.74], [-5.63, 2.51, 30.64], [-5.2, 4.48, 30.04], [-9.28, 0.13, 52.83], [-9.28, 2.16, 53.08], [-7.46, 2.71, 52.15], [-7.46, 4.85, 52.08], [-11.1, 5.48, 49.96], [-11.1, 2.14, 50.01], [-9.28, 2.71, 49.02], [-9.28, 4.87, 49.01], [-9.28, 5.47, 46.94], [-9.28, 2.13, 46.93], [-7.46, 2.72, 45.93], [-7.46, 4.87, 45.93], [-11.1, 5.47, 43.86], [-11.1, 2.13, 43.85], [-9.28, 2.72, 42.85], [-9.28, 4.87, 42.85], [-9.28, 5.47, 40.78], [-9.28, 2.13, 40.77], [-7.46, 2.72, 39.77], [-7.46, 4.87, 39.77], [-11.1, 5.47, 37.7], [-11.1, 2.13, 37.69], [-9.28, 2.72, 36.69], [-9.28, 4.87, 36.69], [-9.25, 5.49, 34.56], [-9.28, 2.15, 34.64], [-7.44, 2.76, 33.73], [-7.49, 4.9, 33.37], [-10.96, 0.09, 31.37], [-11.05, 2.26, 31.65], [-9.2, 2.74, 30.82], [-9.34, 4.69, 30.04], [-12.92, 0.13, 52.83], [-12.91, 2.16, 53.08], [-11.1, 2.71, 52.15], [-11.1, 4.85, 52.08], [-0.19, 5.48, 49.96], [-0.19, 2.14, 50.01], [-12.91, 2.71, 49.02], [-12.92, 4.87, 49.01], [-12.91, 5.47, 46.94], [-12.91, 2.13, 46.93], [-11.1, 2.72, 45.93], [-11.1, 4.87, 45.93], [-0.19, 5.47, 43.86], [-0.19, 2.13, 43.85], [-12.91, 2.72, 42.85], [-12.91, 4.87, 42.85], [-12.91, 5.47, 40.78], [-12.91, 2.13, 40.77], [-11.1, 2.72, 39.77], [-11.1, 4.87, 39.77], [-0.19, 5.47, 37.7], [-0.19, 2.13, 37.69], [-12.91, 2.72, 36.69], [-12.91, 4.87, 36.69], [-12.87, 5.48, 34.62], [-12.87, 2.13, 34.65], [-11.1, 2.79, 33.7], [-11.06, 4.94, 33.43], [-0.26, 5.26, 31.52], [-0.04, 1.84, 31.71], [-12.97, 2.59, 30.59], [-13.98, 4.22, 29.83], [-2.01, 0.13, 52.83], [-2.0, 2.16, 53.08], [-0.19, 2.71, 52.15], [-0.19, 4.85, 52.08], [-3.82, 5.48, 49.96], [-3.82, 2.14, 50.01], [-2.0, 2.71, 49.02], [-2.01, 4.87, 49.01], [-2.0, 5.47, 46.94], [-2.0, 2.13, 46.93], [-0.19, 2.72, 45.93], [-0.19, 4.87, 45.93], [-3.82, 5.47, 43.86], [-3.82, 2.13, 43.85], [-2.0, 2.72, 42.85], [-2.0, 4.87, 42.85], [-2.0, 5.47, 40.78], [-2.0, 2.13, 40.77], [-0.19, 2.72, 39.77], [-0.19, 4.87, 39.77], [-3.82, 5.47, 37.7], [-3.82, 2.13, 37.69], [-2.0, 2.72, 36.69], [-2.0, 4.87, 36.69], [-2.01, 5.36, 34.54], [-2.01, 2.04, 34.64], [-0.19, 2.66, 33.67], [-0.06, 4.8, 33.7], [-3.81, 5.27, 31.56], [-3.94, 1.87, 31.65], [-1.95, 2.54, 30.81], [-2.05, 4.28, 31.75]], "largest_force_eV_per_A": 0.053}, "notes_on_the_results": {"warnings": ["The slab of Si₂N₂O carries a field, by which its levels are put 0.15 eV higher at the interface than in its middle. The values are less sure for that.", "Alone, the slab of Si₂N₂O has states deep in its gap, as a face that isn't fully reconstructed does. Its bare levels, the dipole and the work may therefore be far from a real surface's, and so may the line-up where the crystals hardly bond.", "r²SCAN all but closes InN's gap, so its edges are less sure.", "The joined cell has rearranged, moving an atom of N in InN by 1.4 Å, and another search could end elsewhere.", "Alone, the slab of Si₂N₂O has rearranged, moving an atom of O by 1.6 Å. Its bare levels are that slab's, and the work is measured against it.", "The method joins the film to the table's slab again only where under 0.5 J/m² of work is left, so this joined cell is the search's own, and may not be the lowest. A lower one would have a higher work, and could have another line-up and dipole.", "The comparison with measurements had each search's own bare slabs and joined cell, so it doesn't test a work that is found this way.", "The comparison with measurements had no search of the whole zone, and took every spin–orbit shift from r²SCAN, so it doesn't test how the edges of InN are found here."]}, "run_times": ["structure search with the learned potential PET-MAD and D3 (278 atoms): 923 s on 16 vCPUs (AMD EPYC).", "r²SCAN+rVV10 potentials and edges of a bulk crystal in our DFT code, 2 runs (4 to 10 atoms): 4 to 12 s each on 16 vCPUs (AMD EPYC).", "HSE06 band edges of a bulk crystal in our DFT code, 2 runs (4 to 10 atoms): 6 to 7 s each on 16 vCPUs (AMD EPYC).", "r²SCAN+rVV10 relaxation of a slab in our DFT code, 3 runs (128 to 278 atoms): 151 to 1,302 s each on 16 vCPUs (Intel Xeon).", "r²SCAN+rVV10 single point of a slab in our DFT code, 3 runs (128 to 278 atoms): 72 to 783 s each on 16 vCPUs (Intel Xeon).", "r²SCAN+rVV10 single point of the table's slab in our DFT code (150 atoms): 152 s on 16 vCPUs (Intel Xeon).", "HSE06 band edges of Si₂N₂O, at listed points and over the zone, in our DFT code (10 atoms): 11 s on 16 vCPUs (AMD EPYC).", "HSE06 band edges of InN, at listed points and over the zone, in our DFT code (4 atoms): 10 s on 16 vCPUs (AMD EPYC).", "HSE06 band edges of InN over the zone, without and with spin–orbit coupling, each started from r²SCAN, in our DFT code (4 atoms): 100 s on 16 vCPUs (Intel Xeon)."]}